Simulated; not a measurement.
{"series": "Thermal ALD on HfN(100) from HfI4", "what_changes": "the co-reactant", "about": "These values are gathered from the members' own records, and the series may have further members that aren't given here. A pair of members is compared in the methods that have both. The methods disagree on it if two put it in opposite orders, each by more than any stated margin, and it's otherwise too close to tell if one is within that margin. Signs are counted likewise. A percentage is null where the mean size is within the margin. Agreement between methods doesn't show that they're right.", "quantities": [{"quantity": "the width of the film's window of self-limited growth up to 400 °C, in K (25 for each temperature in it)", "methods_and_checks": ["Our own mean-field simulations of thermal ALD on one face of the film, every 25 °C from 50 to 650 °C, with rate constants from plane-wave DFT: rev-vdW-DF2's structures and vibrations, and each functional's single points. Doses are 10 Pa of the precursor for 2 s and 100 Pa of each co-reactant for 10 s. optB88-vdW is close kin to rev-vdW-DF2, and RPBE has no dispersion, which can give a molecule a false barrier to landing. The model has only the film's own surface and buries free carbon only where a quantity says so, so it can miss the decomposition that ends a real window. It assumes that by-products never return, so that an uphill cycle can run, that a dose of Si or B limits itself, and that just one layer of a compound film can react in a cycle, and mixes freely. It also assumes that H and a co-reactant's own species don't crowd the precursor's, though in DFT's layers they do. Many windows rest on that, so a note gives rev-vdW-DF2's value with shared crowding where it differs. Each cycle has its own list of steps, whose choice can change a carbon-bearing precursor's growth hundreds of times, and decide whether there is any. A full layer can jam, since a step's products need their whole size in it, which can give a false lack of growth. Growth can be very sensitive to those sizes: making one residue 7% smaller cut one cycle's a hundredfold, and giving fragments that differ only in H their own sizes, in place of one, moved some onsets by over 200 K, in several functionals alike. Growth counts as the film's where it's near its composition, the precursor doesn't go on depositing with its residues, and no one foreign solid stays favoured, with over one atom a nm² of its foreign elements on the face, through all the doses (in unlimited growth, the precursor's) of the last cycle, or of most of the last ones where they swing. One usually is after some dose, so a real film may be impure. Growth doesn't count as self-limited where a longer dose of the precursor, or of a co-reactant with Al or Zn, was found to raise the deposit steeply, to several layers. All four functionals put every checked deposition from a halide, a carbonyl or RuO4 too far uphill, by about half of its enthalpy's mean size, so a lack of growth, or etching, may be false even where they agree. This model missed our pass mark against published processes (70% of each outcome right, and temperatures within 50 K, better than guessing their median and 75% in order). So did an earlier version, whose cases guided its changes. It ran at its own doses, on flat faces, and is fitted to no case, but wasn't built blind to any. Growth counted, self-limited or not, at any temperature that the paper tried, unless one foreign solid stayed favoured. The figures are rev-vdW-DF2's. Its new cases are too few for a pass. Of 6 processes that grew the metal, it grew it in 3, but all of those are just old cases with one more dose. In 6 that grew an oxide or a nitride, it grew no metal, but nothing else either. For 7 precursors, its temperatures of decomposition were a mean 219 K from the published ones (42% of the absolute temperature; +162 K with its sign), or 120 K (23%; +40 K) if their carbon can become graphite, against 85 K for guessing their median. Many of the published ones are only upper bounds, and one is disputed. On the old cases, which are no test of the changes, it grew the metal in 19 of the 24 that did (RPBE in 4, and rev-vdW-DF2 in 2 if every adsorbate crowds every other), and wrongly in 3 of the 11 that didn't. It was off by 78 K (16%; +58 K) in 18 lowest reported temperatures of growth, against 47 K for guessing, and by 267 K (50%; +255 K) in 8 of decomposition, or 126 K (24%; +37 K) with graphite, against 86 K. Temperatures outside 50 to 650 °C count as those ends, and without graphite 9 of the 15 precursors didn't decompose below 650 °C. Most of the processes that grew the metal burn the ligands of Ru, Rh or Ir, and none confirms the model's growth from a chloride, or of a silicide or an aluminide. The model also missed our pass mark on published processes for Co, Cu, Ni, Pt, W and four nitrides, with no silicide or aluminide among them. They were listed beforehand, but the model was then changed after runs on closely related cycles, and a few weren't calculated. In rev-vdW-DF2 it grew the metal in 13 of 15 that did (7 if every adsorbate crowds every other, and 4 in RPBE), though two of those were only a Cu precursor's own decomposition. The count stayed at 13 until more of nitrogen's steps were added, which made it 14, but that came after these results had been seen, so the gain is no test. It grew the metal in just 2 of 12 more that had been set aside as poorer tests. It grew a conducting nitride in 2 of 10 that did, and only from 450 °C. Of 28 that gave an oxide, another nitride or nothing, it wrongly grew the conductor in 11 (4 with that crowding), and nothing in 14. With O₂ or O₃ as the only co-reactant, all 12 processes of Co, Cu, Ni and W really gave oxides, but it gave the metal in 7. It was off by a mean 122 K (23% of the absolute temperature; +89 K with its sign) in 11 lowest reported temperatures of growth, most of all on the nitrides, against 79 K for guessing their median. In 11 temperatures of decomposition, many only bounds and none on Cu or Ni, it was off by 264 K (51%; +264 K), or 135 K (26%; +84 K) with graphite, against 66 K. Those figures count as 650 °C the 2 that didn't grow below that, and the 7 that didn't decompose (1 with graphite)."], "members": [{"member": "(CH3)2NNH2", "note": "On a nitride the model has only some of the states through which a real cycle may run, and the metal has to lose its halogens and organic ligands before it joins the film. That can decide the outcome, so a lack of growth may be false. In rev-vdW-DF2 a deposit of another composition grows at 450 to 650 °C, which doesn't count as the film. At 450 °C the solids gain 1.3 N for each Hf.", "rev-vdW-DF2": 0.0, "r²SCAN+rVV10": 0.0, "optB88-vdW": 0.0, "RPBE": 0.0}, {"member": "(CH3)3CNH2", "note": "On a nitride the model has only some of the states through which a real cycle may run, and the metal has to lose its halogens and organic ligands before it joins the film. That can decide the outcome, so a lack of growth may be false.", "rev-vdW-DF2": 0.0, "r²SCAN+rVV10": 0.0, "optB88-vdW": 0.0, "RPBE": 0.0}, {"member": "H2 and then NH3", "note": "On a nitride the model has only some of the states through which a real cycle may run, and the metal has to lose its halogens and organic ligands before it joins the film. That can decide the outcome, so a lack of growth may be false. In rev-vdW-DF2 a deposit of another composition grows at 575 to 650 °C, which doesn't count as the film. At 575 °C the solids gain 1.3 N for each Hf.", "rev-vdW-DF2": 0.0, "r²SCAN+rVV10": 0.0, "optB88-vdW": 0.0, "RPBE": 0.0}, {"member": "N2H4", "note": "On a nitride the model has only some of the states through which a real cycle may run, and the metal has to lose its halogens and organic ligands before it joins the film. That can decide the outcome, so a lack of growth may be false. In rev-vdW-DF2 a deposit of another composition grows at 525 to 650 °C, which doesn't count as the film. At 525 °C the solids gain 1.3 N for each Hf. Near or below the simulated amounts of NH2*, DFT's layers rebuild the face or react, so their saturation is unsure, and a real face may go on reacting.", "rev-vdW-DF2": 0.0, "r²SCAN+rVV10": 0.0, "optB88-vdW": 0.0, "RPBE": 0.0}, {"member": "NH3", "note": "On a nitride the model has only some of the states through which a real cycle may run, and the metal has to lose its halogens and organic ligands before it joins the film. That can decide the outcome, so a lack of growth may be false. In rev-vdW-DF2 a deposit of another composition grows at 575 to 650 °C, which doesn't count as the film. At 575 °C the solids gain 1.3 N for each Hf. Near or below the simulated amounts of NH2*, DFT's layers rebuild the face or react, so their saturation is unsure, and a real face may go on reacting.", "rev-vdW-DF2": 0.0, "r²SCAN+rVV10": 0.0, "optB88-vdW": 0.0, "RPBE": 0.0}, {"member": "NH3 and then H2", "note": "On a nitride the model has only some of the states through which a real cycle may run, and the metal has to lose its halogens and organic ligands before it joins the film. That can decide the outcome, so a lack of growth may be false.", "rev-vdW-DF2": 0.0, "r²SCAN+rVV10": 0.0, "optB88-vdW": 0.0, "RPBE": 0.0}], "agreement": {"margin": 25.0, "all methods but RPBE": {"on_each_member's_sign": {"agree": 0, "disagree": 0, "too_close_to_tell": 6}, "on_each_pair's_order": {"agree": 0, "disagree": 0, "too_close_to_tell": 15}}, "all methods": {"on_each_member's_sign": {"agree": 0, "disagree": 0, "too_close_to_tell": 6}, "on_each_pair's_order": {"agree": 0, "disagree": 0, "too_close_to_tell": 15}}, "r²SCAN+rVV10 against rev-vdW-DF2": {"on_each_member's_sign": {"agree": 0, "disagree": 0, "too_close_to_tell": 6}, "on_each_pair's_order": {"agree": 0, "disagree": 0, "too_close_to_tell": 15}, "mean_difference": 0.0, "mean_absolute_difference_as_percent_of_the_mean_size": null, "mean_absolute_difference_in_changes_between_members_as_percent_of_their_mean_size": null}, "optB88-vdW against rev-vdW-DF2": {"on_each_member's_sign": {"agree": 0, "disagree": 0, "too_close_to_tell": 6}, "on_each_pair's_order": {"agree": 0, "disagree": 0, "too_close_to_tell": 15}, "mean_difference": 0.0, "mean_absolute_difference_as_percent_of_the_mean_size": null, "mean_absolute_difference_in_changes_between_members_as_percent_of_their_mean_size": null}, "RPBE against rev-vdW-DF2": {"on_each_member's_sign": {"agree": 0, "disagree": 0, "too_close_to_tell": 6}, "on_each_pair's_order": {"agree": 0, "disagree": 0, "too_close_to_tell": 15}, "mean_difference": 0.0, "mean_absolute_difference_as_percent_of_the_mean_size": null, "mean_absolute_difference_in_changes_between_members_as_percent_of_their_mean_size": null}}}]}